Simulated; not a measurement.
{"formula": "Al2Te5", "space_group": "Cmc2_1", "property": "orbital make-up of the electronic states", "method": {"name": "r²SCAN+rVV10, with Löwdin's projections of the states", "program": "our DFT code", "known_error": "In our tests on 61 crystals, our DFT code and VASP agreed within 0.05 eV on a centre and 1 point on a share nine times in ten, but another choice of orbitals often changes a share by 10 to 60% of itself, and typically moves a centre by 0.1 eV, or by 0.3 for an early metal's d and 0.7 for a metal's p."}, "notes": ["Our DFT code projects the states on free atoms' orbitals, made orthogonal by Löwdin's method, and our own script averages over energy, so counts and shares are approximate.", "A shell's centre is the mean energy of the middle 80% of its filled states, over all its element's atoms, and its marks are the means around their 10% and 90% points. Its count includes its share of the bonds, so a formally empty shell has one too.", "Energies are from the valence-band top, and states are counted down to −17 eV. A shell may have gaps between its marks, so its centre is a mean and needn't be a level. Weight in a distant band can pull a mark far out, and the centre too.", "The shares of the highest filled and the lowest empty state are means over any states that are degenerate with them. Those within 0.3 eV can differ, since a flatter band nearby can outweigh that state.", "The rest of the states lies in shells that aren't named, such as most elements' outer s, or in no orbital, as between the atoms.", "These states are calculated without spin–orbit coupling, which would split Te 5p.", "The remaining notes are on the crystal's structure and ground state.", "The gap in r²SCAN+rVV10 is typically 20 to 30% too narrow, by our tests.", "With spin–orbit coupling a gap in r²SCAN+rVV10 is usually too narrow, so it needn't be nearer the real one than the gap without."], "structure": {"cell": {"a": 4.163, "b": 16.017, "c": 13.818}, "sites": [["Al", "4a", 0, 0.002, 0], ["Al", "4a", 0, 0.3867, 0.3529], ["Te", "4a", 0, 0.0153, 0.8073], ["Te", "4a", 0, 0.146, 0.5717], ["Te", "4a", 0, 0.2406, 0.2747], ["Te", "4a", 0, 0.307, 0.9225], ["Te", "4a", 0, 0.4003, 0.5465]], "relaxed_in": "r²SCAN+rVV10", "starting_structure": "a guess, made by putting other elements into another crystal's structure, and relaxing or resizing it with learned potentials"}, "values": {"filled_shells": {"Al 3p": {"electrons_per_atom": 1.8, "centre_eV": null, "lower_mark_eV": null, "upper_mark_eV": -1.7}, "Te 5s": {"electrons_per_atom": 1.8, "centre_eV": -10.88, "lower_mark_eV": -12.5, "upper_mark_eV": -5.8}, "Te 5p": {"electrons_per_atom": 4.2, "centre_eV": -2.6, "lower_mark_eV": -5.2, "upper_mark_eV": -0.7}}, "shares_within_0.3_eV_of_the_valence_band_top_percent": {"Te 5p": 87, "Te 5s": 7, "Al 3p": 2, "the rest": 4}, "shares_within_0.3_eV_of_the_conduction_band_bottom_percent": {"Te 5p": 68, "Al 3p": 9, "Te 5s": 5, "the rest": 19}, "shares_of_the_highest_filled_state_percent": {"Te 5p": 85, "Te 5s": 10, "Al 3p": 2, "the rest": 3}, "shares_of_the_lowest_empty_state_percent": {"Te 5p": 64, "Al 3p": 8, "Te 5s": 7, "the rest": 21}}, "ground_state": {"method": "r²SCAN+rVV10", "program": "our DFT code", "energy_above_hull_meV_per_atom": 0, "magnetic_order": "none"}, "notes_on_the_results": {"notes": ["Part of Al 3p lies far down, among the s bands, which pull its lower mark down to −11.7 eV, and can pull its centre too, which comes out at −5.21 eV, so neither is given as a value."]}, "run_times": {"this_property": ["Our DFT code, r²SCAN+rVV10 single point with density of states (14 atoms, 108 k-points, 784-point k-mesh for the density of states): 1.7 min on 16 vCPUs (AMD EPYC)."]}}